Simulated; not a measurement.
{"title": "O dissolved in RhSi, between its sites and at its vacancies", "series": ["Light impurities in RhSi, at Rh vacancies", "Light impurities in RhSi, at Si vacancies", "Light impurities in RhSi, between the sites", "O in silicides, at vacancies", "O in silicides, between the sites"], "method": "Plane-wave PAW DFT in VASP 6.6.1, in a neutral periodic cell of the ideal crystal, of fixed size, with no spin–orbit coupling. The supercells have no spin, though PBEsol tested the guest's main structures for a moment. The learned potentials PET-OMat-S 1.0 and PET-MAD-S 1.6 proposed structures and shaped the optimiser's steps, and give none of the values. r²SCAN relaxed them with quicker settings: a coarse 2×2×2 k-mesh, a smearing of 0.2 eV, a cutoff of 400 eV, and softer PAW datasets, some with fewer semicore shells. Those also gave the guest's force constants, by central differences with the host held still. Its final energies are single points at 500 eV, with the recommended or harder datasets, on a 5×5×5 mesh in the coarse mesh's density (Harris's energy), extrapolated from a smearing of 0.1 eV to none. For those each structure was given any symmetry that it had within 0.1 Å, and stretched to those datasets' lattice, which was relaxed at 800 eV. r²SCAN+rVV10, PBEsol and RPBE gave single points at those structures on the coarse mesh, stretched to each one's own lattice (for r²SCAN+rVV10 only to first order, by the pressure), and take r²SCAN's correction for the mesh and its force constants. Each relaxed its own gases and elements.", "search": "Each potential relaxed the guest from starts all over the crystal and within 2.8 Å of each vacancy, and shook the lowest forms. Forms with a neighbour of another element in the vacancy, and the guest at that neighbour's site, were also sought. r²SCAN screened the unlike low ones by single points, and relaxed the likeliest. A lower form can be missed, and the guest meets no other defect or guest. Twenty random cases were searched again, harder and from another seed but with the same potentials. They gave no lower interstitial, and one trap that was 0.04 eV lower. ", "definitions": "A solution energy is that of putting one guest atom in the crystal, in the lowest form found, and is positive where that costs energy. It's static unless it has the zero-point energies, of the guest and the gas alone. At a vacancy the guest may take the empty site or lie beside it, and the removed atom joins its own pure element (face-centred cubic Rh; diamond-cubic Si), so those energies are lower in a crystal that is poor in that element, and the sites are not for one equilibrium. A binding energy is that gained when an interstitial guest meets a vacancy that is already there. A solubility is the guests per host atom in equilibrium with 1 bar of each named gas, for an ideal gas and guests that don't meet. Above about −2 it only says how far the guest's activity must fall for the solution to be dilute, and any compound that the guest forms with the host would cap it. Values at a temperature count the guest's own harmonic vibrations and its equivalent places, but not the host's vibrations, expansion, melting or changes of phase, which can be worth a decade or two. A relaxation volume is the defect's swelling of the crystal at a fixed shape: the rise in the cell's pressure times its volume, over the bulk modulus for an even scaling of the perfect crystal. A free crystal's can differ much where the crystal is anisotropic or its atoms shift under pressure, and a small one even in sign. The strain energy is roughly what the even swelling would release, and hasn't been taken off.", "known_errors": "We found no sound measurement for this sort of guest and host, so these values are unchecked. In tests, a still finer mesh moved solution and binding energies by up to 0.07 eV (6%) in eight cases, harder datasets at 600 eV by up to 0.04 eV (1%) in six, and a self-consistent density moved five solution energies by up to 0.03 eV (1%). Seventeen metals' vacancies were within 3% of a second program's. The fine mesh's own correction can be 0.6 eV (20 to 60%), so the other methods, which borrow it, aren't wholly independent. The cell's size wasn't tested. Relaxation volumes come from the coarse mesh, and were up to 12% off for five interstitials, and probably about 20% for copper's vacancy, though one doubtful test gave 50%.", "host": {"name": "RhSi", "structure": "MnP type", "space_group": "Pnma (62)", "r²SCAN lattice constants, Å": [5.548, 3.093, 6.38], "r²SCAN bulk modulus, under a uniform stretch with no relaxation, GPa": 228, "supercell": "96 sites, about 11 Å or more from their images", "formation energy, eV per atom": {"r²SCAN": -0.84, "r²SCAN+rVV10": -0.85, "PBEsol": -0.89, "RPBE": -0.8}, "r²SCAN mean Bader charges, e": {"Rh": -0.83, "Si": 0.83}}, "forms": {"as an interstitial": {"solution energy, eV": {"from O₂ gas": {"static": {"r²SCAN": 0.25, "r²SCAN+rVV10": 0.19, "PBEsol": 0.27, "RPBE": 0.64}, "with zero-point energies": {"r²SCAN": 0.28, "r²SCAN+rVV10": 0.22, "PBEsol": 0.3, "RPBE": 0.68}}, "from H₂O, leaving H₂": {"static": {"r²SCAN": 2.73, "r²SCAN+rVV10": 2.67, "PBEsol": 2.9, "RPBE": 3.01}, "with zero-point energies": {"r²SCAN": 2.52, "r²SCAN+rVV10": 2.46, "PBEsol": 2.69, "RPBE": 2.8}}}, "agreement": "r²SCAN, r²SCAN+rVV10, PBEsol and RPBE put the static solution energy from O₂ gas from 0.19 to 0.64 eV, a spread of 180% of r²SCAN's value.", "log₁₀ of the solubility in this form": {"under O₂": {"100 °C": {"r²SCAN": -8.6, "r²SCAN+rVV10": -7.8, "PBEsol": -8.9, "RPBE": -14.0}, "400 °C": {"r²SCAN": -7.0, "r²SCAN+rVV10": -6.5, "PBEsol": -7.2, "RPBE": -10.0}, "800 °C": {"r²SCAN": -6.1, "r²SCAN+rVV10": -5.9, "PBEsol": -6.3, "RPBE": -8.0}}, "under H₂O and H₂": {"100 °C": {"r²SCAN": -36.9, "r²SCAN+rVV10": -36.1, "PBEsol": -39.3, "RPBE": -40.8}, "400 °C": {"r²SCAN": -21.5, "r²SCAN+rVV10": -21.1, "PBEsol": -22.8, "RPBE": -23.7}, "800 °C": {"r²SCAN": -14.2, "r²SCAN+rVV10": -13.9, "PBEsol": -15.1, "RPBE": -15.6}}}, "r²SCAN's lowest form": {"form": "The guest lies 1.21 Å from the nearest site, which is one of Si.", "guest's nearest atoms' distances, Å": {"Si": [1.73, 1.84, 1.84], "Rh": [2.04]}, "guest's Bader charge, e": -1.65, "guest's Bader volume, Å³": 9.7, "quanta of the guest's vibrations, meV": [44, 52, 78], "relaxation volume, Å³": 9.8, "strain energy of the fixed cell, eV": 0.05, "atoms around the guest (x y z from it, Å)": "Si -1.40 0.00 1.02; Si 0.99 -1.54 -0.12; Si 0.99 1.54 -0.12; Rh -0.08 0.00 -2.04; Rh -0.07 -1.68 2.24; Rh -0.07 1.68 2.24; Rh 2.71 0.00 -1.19; Rh -2.87 0.00 -1.10; Si -1.07 -3.09 0.55; Si -1.07 3.09 0.55; Si 1.65 0.00 3.02; Rh 2.73 1.52 1.48; Rh 2.73 -1.52 1.48; Rh -0.06 3.03 -1.69; Rh -0.06 -3.03 -1.69"}, "other low forms": [{"static energy over that form, eV": {"r²SCAN": 0.13, "r²SCAN+rVV10": 0.16, "PBEsol": 0.36, "RPBE": 0.22}, "in r²SCAN": {"form": "The guest lies 1.2 Å from the nearest site, which is one of Si.", "guest's nearest atoms' distances, Å": {"Si": [1.64], "Rh": [2.08, 2.11, 2.11]}, "guest's Bader charge, e": -1.32, "guest's Bader volume, Å³": 9.5, "quanta of the guest's vibrations, meV": [57, 58, 87], "relaxation volume, Å³": 11.6, "strain energy of the fixed cell, eV": 0.07, "atoms around the guest (x y z from it, Å)": "Si 1.64 0.00 0.02; Rh -0.57 0.00 2.00; Rh -0.56 1.84 -0.86; Rh -0.56 -1.84 -0.86; Si -1.59 0.00 -2.31; Si -2.36 1.60 0.86; Si -2.36 -1.60 0.86; Rh 2.24 1.71 -1.42; Rh 2.24 -1.71 -1.42; Rh 2.22 0.00 2.37; Si 1.20 3.17 0.18; Si 1.20 -3.17 0.18; Si 0.45 1.57 -3.07; Si 0.45 -1.57 -3.07"}}]}, "at the Rh vacancy": {"lone vacancy's formation energy, eV": {"r²SCAN": 2.95, "r²SCAN+rVV10": 3.01, "PBEsol": 2.87, "RPBE": 2.73}, "solution energy, with the making of the vacancy, eV": {"from O₂ gas": {"static": {"r²SCAN": 0.27, "r²SCAN+rVV10": 0.21, "PBEsol": 0.17, "RPBE": 0.59}, "with zero-point energies": {"r²SCAN": 0.31, "r²SCAN+rVV10": 0.26, "PBEsol": 0.22, "RPBE": 0.63}}, "from H₂O, leaving H₂": {"static": {"r²SCAN": 2.75, "r²SCAN+rVV10": 2.7, "PBEsol": 2.81, "RPBE": 2.95}, "with zero-point energies": {"r²SCAN": 2.54, "r²SCAN+rVV10": 2.49, "PBEsol": 2.61, "RPBE": 2.75}}}, "binding energy, eV": {"static": {"r²SCAN": 2.93, "r²SCAN+rVV10": 2.98, "PBEsol": 2.97, "RPBE": 2.79}, "with zero-point energies": {"r²SCAN": 2.93, "r²SCAN+rVV10": 2.97, "PBEsol": 2.96, "RPBE": 2.78}}, "agreement": "r²SCAN, r²SCAN+rVV10, PBEsol and RPBE put the static binding energy from 2.79 to 2.98 eV, a spread of 6% of r²SCAN's value.", "log₁₀ of the vacancies per host atom that would trap half of the guests": {"100 °C": {"r²SCAN": -39.8, "r²SCAN+rVV10": -40.4, "PBEsol": -40.2, "RPBE": -37.8}, "400 °C": {"r²SCAN": -22.1, "r²SCAN+rVV10": -22.5, "PBEsol": -22.4, "RPBE": -21.0}, "800 °C": {"r²SCAN": -13.9, "r²SCAN+rVV10": -14.1, "PBEsol": -14.1, "RPBE": -13.2}}, "in r²SCAN": {"form": "The guest lies 1.2 Å from the nearest site, which is one of Rh. Site with no atom of its own within 0.7 Å: Rh (1.2 Å from the guest).", "guest's nearest atoms' distances, Å": {"Si": [1.74, 1.77, 1.77]}, "guest's Bader charge, e": -1.74, "guest's Bader volume, Å³": 11.4, "quanta of the guest's vibrations, meV": [51, 65, 73], "relaxation volume, Å³": 0.0, "strain energy of the fixed cell, eV": 0.0, "atoms around the guest (x y z from it, Å)": "Si 1.26 0.00 1.19; Si -0.99 1.45 0.24; Si -0.99 -1.45 0.24; Rh -2.82 0.00 -0.63; Rh 2.96 0.00 -0.59; Rh 0.07 1.55 2.64; Rh 0.07 -1.55 2.64; Si 1.76 -1.48 -2.07; Si 1.76 1.48 -2.07; Si -1.67 0.00 -2.78; Rh 0.06 -3.11 -1.19; Rh 0.06 3.11 -1.19; Si 1.04 3.06 1.05; Si 1.04 -3.06 1.05"}}, "at the Si vacancy": {"lone vacancy's formation energy, eV": {"r²SCAN": 3.05, "r²SCAN+rVV10": 3.2, "PBEsol": 3.27, "RPBE": 2.77}, "solution energy, with the making of the vacancy, eV": {"from O₂ gas": {"static": {"r²SCAN": 1.52, "r²SCAN+rVV10": 1.56, "PBEsol": 1.84, "RPBE": 1.74}, "with zero-point energies": {"r²SCAN": 1.54, "r²SCAN+rVV10": 1.58, "PBEsol": 1.86, "RPBE": 1.76}}, "from H₂O, leaving H₂": {"static": {"r²SCAN": 4.01, "r²SCAN+rVV10": 4.05, "PBEsol": 4.47, "RPBE": 4.11}, "with zero-point energies": {"r²SCAN": 3.77, "r²SCAN+rVV10": 3.81, "PBEsol": 4.25, "RPBE": 3.88}}}, "binding energy, eV": {"static": {"r²SCAN": 1.77, "r²SCAN+rVV10": 1.83, "PBEsol": 1.7, "RPBE": 1.67}, "with zero-point energies": {"r²SCAN": 1.79, "r²SCAN+rVV10": 1.84, "PBEsol": 1.72, "RPBE": 1.69}}, "agreement": "r²SCAN, r²SCAN+rVV10, PBEsol and RPBE put the static binding energy from 1.67 to 1.83 eV, a spread of 9% of r²SCAN's value.", "log₁₀ of the vacancies per host atom that would trap half of the guests": {"100 °C": {"r²SCAN": -24.6, "r²SCAN+rVV10": -25.3, "PBEsol": -23.6, "RPBE": -23.2}, "400 °C": {"r²SCAN": -13.8, "r²SCAN+rVV10": -14.2, "PBEsol": -13.3, "RPBE": -13.1}, "800 °C": {"r²SCAN": -8.8, "r²SCAN+rVV10": -9.1, "PBEsol": -8.6, "RPBE": -8.4}}, "in r²SCAN": {"form": "The guest lies 0.99 Å from the nearest site, which is one of Si. Site with no atom of its own within 0.7 Å: Si (1.0 Å from the guest).", "guest's nearest atoms' distances, Å": {"Si": [1.8, 1.8], "Rh": [2.15]}, "guest's Bader charge, e": -1.44, "guest's Bader volume, Å³": 11.2, "quanta of the guest's vibrations, meV": [39, 49, 51], "relaxation volume, Å³": 0.5, "strain energy of the fixed cell, eV": 0.0, "atoms around the guest (x y z from it, Å)": "Si -1.06 -1.42 -0.30; Si -1.06 1.42 -0.30; Rh -0.06 0.00 -2.15; Rh -0.14 1.62 2.01; Rh -0.14 -1.62 2.01; Rh 2.71 0.00 -1.41; Rh -2.83 0.00 -1.36; Si 0.93 -3.03 0.37; Si 0.93 3.03 0.37; Si -1.83 0.00 2.83; Rh 2.67 1.66 1.34; Rh 2.67 -1.66 1.34; Rh -2.88 -1.53 1.27; Rh -2.88 1.53 1.27"}}}, "run_times": ["a perfect crystal, relaxed in r²SCAN in VASP, 4 runs (1 to 8 atoms): 74 to 798 s each on 32 vCPUs (AMD EPYC, Intel Xeon).", "a perfect crystal, relaxed in PBEsol in VASP, 3 runs (1 to 8 atoms): 35 to 871 s each on 32 vCPUs (AMD EPYC).", "a perfect crystal, relaxed in RPBE in VASP, 3 runs (1 to 8 atoms): 33 to 581 s each on 32 vCPUs (AMD EPYC, Intel Xeon).", "a perfect crystal, relaxed in r²SCAN+rVV10 in VASP, 3 runs (1 to 8 atoms): 77 to 952 s each on 32 vCPUs (AMD EPYC).", "a reference gas, relaxed in r²SCAN in VASP, with its vibrations, 3 runs (2 to 3 atoms): 197 to 478 s each on 16 vCPUs (AMD EPYC).", "a reference gas, relaxed in PBEsol in VASP, with its vibrations, 3 runs (2 to 3 atoms): 195 to 297 s each on 16 vCPUs (AMD EPYC, Intel Xeon).", "a reference gas, relaxed in RPBE in VASP, with its vibrations, 3 runs (2 to 3 atoms): 90 to 297 s each on 16 vCPUs (AMD EPYC, Intel Xeon).", "a reference gas, relaxed in r²SCAN+rVV10 in VASP, with its vibrations, 3 runs (2 to 3 atoms): 550 to 1,077 s each on 16 vCPUs (AMD EPYC).", "single points in r²SCAN and r²SCAN+rVV10 in VASP, with Bader charges by critic2, and r²SCAN's levels on the fine mesh, 9 runs (95 to 97 atoms): 2,313 to 4,597 s each on 32 vCPUs (AMD EPYC, Intel Xeon).", "a PBEsol single point in VASP, on the coarse mesh, 9 runs (95 to 97 atoms): 358 to 668 s each on 16 vCPUs (AMD EPYC, Intel Xeon).", "a RPBE single point in VASP, on the coarse mesh, 9 runs (95 to 97 atoms): 444 to 783 s each on 16 vCPUs (AMD EPYC).", "a search for forms and paths with the learned potential PET-OMat-S 1.0, which only proposes structures (97 atoms): 507 s on 8 vCPUs (AMD EPYC).", "a search for forms and paths with the learned potential PET-MAD-S 1.6, which only proposes structures (97 atoms): 1,508 s on 8 vCPUs (AMD EPYC).", "the choice of the next runs, with any further paths from the learned potential PET-OMat-S 1.0, 4 runs: 2 to 3 s each on 4 vCPUs (AMD EPYC).", "a r²SCAN single point in VASP, to screen a proposed structure, 34 runs (95 to 97 atoms): 303 to 850 s each on 16 vCPUs (AMD EPYC, Intel Xeon).", "a r²SCAN relaxation in VASP, with the guest's force constants, 5 runs (96 to 97 atoms): 1,015 to 1,900 s each on 32 vCPUs (AMD EPYC, Intel Xeon).", "a r²SCAN search for a saddle in VASP, with the guest's force constants and a descent to its ends, 3 runs (97 atoms): 1,703 to 3,007 s each on 32 vCPUs (AMD EPYC, Intel Xeon).", "a r²SCAN search for a saddle in VASP, from an elastic band, with the guest's force constants and a descent to its ends (97 atoms): 7,701 s on 32 vCPUs (AMD EPYC).", "PBEsol single points in VASP, with and without spin, 4 runs (96 to 97 atoms): 997 to 1,274 s each on 16 vCPUs (AMD EPYC, Intel Xeon).", "a search for single sites' forms with the learned potential PET-MAD-S 1.6, which only proposes structures, 2 runs (95 atoms): 319 to 357 s each on 4 vCPUs (AMD EPYC).", "a search for single sites' forms with the learned potential PET-OMat-S 1.0, which only proposes structures, 2 runs (95 atoms): 219 to 347 s each on 4 vCPUs (AMD EPYC).", "a r²SCAN relaxation in VASP, 2 runs (95 atoms): 449 to 1,461 s each on 32 vCPUs (AMD EPYC, Intel Xeon).", "a search for the guest's forms at a vacancy with the learned potential PET-OMat-S 1.0, which only proposes structures, 4 runs (96 atoms): 148 to 337 s each on 8 vCPUs (AMD EPYC, Intel Xeon).", "a search for the guest's forms at a vacancy with the learned potential PET-MAD-S 1.6, which only proposes structures, 2 runs (96 atoms): 186 to 265 s each on 8 vCPUs (AMD EPYC, Intel Xeon)."]}